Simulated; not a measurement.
{"formula": "LaMg4Zn8", "space_group": "I4/mmm", "property": "Bader charges", "method": {"name": "r²SCAN, with Bader's analysis of the density", "program": "our DFT code", "known_error": "In our tests on over 100 crystals, our DFT code's and VASP's mean charges of an element differed by 0.01 e in the median, and by about 0.3 e at most, in perchlorates, where our DFT code's match a calculation with all the electrons."}, "notes": ["Sites are numbered by element in the order of the structure's list, and are given only where an element's atoms differ by 0.05 e or more.", "A Bader charge is not an oxidation state: in a salt it's usually smaller, and in an alloy it also counts how the atoms share the space.", "Our own script averages the atoms' charges, and gives any maximum of the density on a bond between two like atoms of a non-metal or metalloid to those atoms.", "Electrons between the atoms, as in an electride, count as an atom's unless the density has a maximum there."], "caution": "Some of these results are doubtful; see the notes after them.", "values": {"mean_charges_e": {"La": 1.22, "Mg": null, "Zn": -0.79}, "charges_of_unlike_sites_e": {"Zn1": -0.76, "Zn2": -0.81}, "mean_basin_volumes_Å3": {"La": 23.8, "Mg": 7.1, "Zn": 21.2}, "electrons_outside_the_atoms_per_formula_unit": null}, "structure": {"cell": {"a": 9.38, "c": 5.187}, "sites": [["La", "2a", 0, 0, 0], ["Mg", "8i", 0.3486, 0, 0], ["Zn", "8f", 0.25, 0.25, 0.25], ["Zn", "8j", 0.2866, 0.5, 0]], "relaxed_in": "r²SCAN", "starting_structure": "a guess, made by putting other elements into another crystal's structure, and relaxing or resizing it with learned potentials"}, "ground_state": {"method": "r²SCAN", "program": "our DFT code", "energy_above_hull_meV_per_atom": 0, "magnetic_order": "none"}, "notes_on_the_results": {"notes": ["The density has maxima away from the nuclei, whose 0.70 electrons per formula unit belong to no atom.", "Some are so faint that a small change of the density could remove them. Mg has +1.45 e with them and about +1.27 without, so its charge is not settled.", "The basins leave out 3% of the cell, where the density is under 0.001 electrons per bohr³ or belongs to no atom."]}, "run_times": {"this_property": ["Our DFT code, r²SCAN single point with Bader charges (13 atoms, 384 k-points): 47 s on 4 vCPUs (AMD EPYC)."]}}